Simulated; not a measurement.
{"material": "Pm-3m ScAl₃(100) on Fm-3m CrN(100)", "family": "metals on semiconductors and insulators", "design": {"substrate": "CrN", "film": "ScAl3", "fit": 1}, "method": "One abrupt interface between two stoichiometric slabs in vacuum, at 0 K, with the film strained to the substrate. Indices are on the axes of each space group's standard setting. Each crystal was relaxed beforehand in r²SCAN+rVV10 in VASP. The learned potential PET-MAD ranked its faces and endings, and with D3 chose the arrangement, and but for magnetic metals and some other magnets set the film's thinning and inner displacements and each slab's far face, which DFT holds as they are. r²SCAN+rVV10 in our DFT code (PAW, 480 eV, dipole correction) relaxed up to 6 Å on each side of the interface, and the same atoms of each slab alone, for up to three pairs of endings. The values are those of the pair with the highest work of separation less the cost of its two cuts, which is the potential's less what the bare slabs gain in DFT. Band edges are those of the unstrained bulk crystals in HSE06, plus any spin–orbit shift from r²SCAN in VASP, lined up by the atoms' potentials in each slab's middle, and followed to the interface along any field there.", "check_against_measurements": {"summary": "The barriers were compared with published measurements on 249 pairs, whatever face was measured and with a pair's two barriers related by its measured gap, and were 0.45 eV off for electrons and 0.53 for holes (root mean square), with the largest misses on wide gaps. Their differences between two substrates under one metal beat predicting none, though for electrons only narrowly without the gaps of over 5 eV, but those between two metals on one substrate didn't: they were 0.44 eV off against 0.38, though 70% of those measured at 0.2 eV or more had the right sign. The works were compared with those of 62 pairs, mostly from liquid drops on ceramics or glass and then raised by 28% (the median by which the solid metals' calculated surface energies exceed their liquids' measured surface tensions), and were 0.76 J/m² too high on average, most of all on nitrides, SiC and diamond, and their differences were worse than predicting none (1.04 against 0.54 J/m²). The dipole is unchecked. Where two metals' barriers were calculated to differ by 0.65 eV or more, the measured difference was typically a third of that, so a ranking of metals is the calculation's, and may not hold in real contacts. The 25 electron barriers that were calculated at 0.6 eV or less, with 1.5 eV or more for holes, were 0.5 eV too low on average. About a fifth of the library was added after this comparison: most of its magnets, ordered alloys and semimetals, every crystal of over 24 atoms, and those with Pr, Nd or a noble gas. Eleven electron barriers with those metals, seven of them Cr's, were then 0.77 eV off, or 0.43 without Cr on BN, which was 2.2 eV too low. Three more were stopped unfinished.", "properties": {"electron barrier": {"bar": "missed, with an error in a change of substrate of 0.63 eV, against a bar of 0.40 and 1.31 for predicting no change", "least_change_taken_as_resolved": "0.65 eV"}, "hole barrier": {"bar": "missed, with an error in a change of substrate of 0.80 eV, against a bar of 0.40 and 1.71 for predicting no change", "least_change_taken_as_resolved": "0.8 eV"}}, "failed": {"a barrier's change between two metals on one substrate": "an error of 0.44 eV, against a bar of 0.40 and 0.38 for predicting no change", "work of separation": "an error in a change of 1.04 J/m², against a bar of 0.45 and 0.54 for predicting no change"}}, "known_limit": "Against measurements of liquid metals on crystals with a gap, this method's works of separation did worse than predicting no change. They are those of ideal, clean faces, and can be many times the measured ones, above all on diamond, SiC and nitrides. Our DFT code often warns that a k-mesh, which is shifted off Γ, lacks the crystal's symmetry. For 107 bulk crystals with that warning, the HSE06 gaps were within 0.1 eV of VASP's. Its effect on the slabs is untested.", "warnings": ["Real CrN has another antiferromagnetic order than this one.", "HSE06 can miss a magnet's gap by over 1 eV. It makes those of iron(III)'s and chromium(III)'s oxides too wide, and those of manganese(II)'s compounds too narrow.", "Nothing tests how far the two crystals would react in time, or whether this interface could be grown. Other faces, endings or oxygen contents can give very different values."], "caution": "Some of these results are doubtful; see the notes after them.", "substrate": {"formula": "CrN", "space_group": "Fm-3m", "lattice_lengths_A": [4.15, 4.15, 4.15], "face": "(100)", "cells_in_the_ending": 1, "outer_planes_before_relaxing": "Cr₂N₂, Cr₂N₂ at 2.1 Å", "on_the_relaxed_bare_face": "each element's outermost atom lies at a depth of 0.0 Å for N and 0.1 Å for Cr", "space_group_note": "The group is that without the spins. The cell was relaxed in a magnetic order of lower symmetry.", "hse06_gap_eV": 1.62, "r2scan_rvv10_gap_without_spin_orbit_coupling_eV": 0.29, "spin_orbit_coupling_included": false, "bare_ionisation_energy_eV": 4.9, "bare_electron_affinity_eV": 3.28}, "film": {"formula": "ScAl3", "space_group": "Pm-3m", "lattice_lengths_A": [4.079, 4.079, 4.079], "face": "(100)", "cells_in_the_ending": 1, "outer_planes_before_relaxing": "Al₂, ScAl at 2.0 Å", "on_the_relaxed_bare_face": "each element's outermost atom lies at a depth of 0.0 Å for Al and 2.1 Å for Sc", "note": "The lattice lengths are the unstrained crystal's, and the bare levels the strained film's.", "bare_work_function_eV": 4.5}, "fit": "2 cells of ScAl₃(100) on 2 of CrN(100), with [01-1] along [01-1], in 34.4 Å² and 112 atoms; the film is strained by +3.5% and −0.1% in the plane and −1.0% along its normal", "values": {"electron_barrier_eV": 0.27, "hole_barrier_eV": 1.35, "work_of_separation_J_per_m2": 3.08, "shortest_distance_across_A": 1.94, "interface_dipole_eV": 0.95}, "standard_errors": {"electron_barrier_eV": 0.2, "hole_barrier_eV": 0.2, "interface_dipole_eV": 0.2}, "definitions": {"electron_barrier_eV": "The substrate's conduction edge less the Fermi level.", "hole_barrier_eV": "The Fermi level less the substrate's valence edge.", "work_of_separation_J_per_m2": "The energy to part the interface into two relaxed slabs, with the film still strained.", "shortest_distance_across_A": "The shortest distance between an atom of the substrate and one of the film.", "interface_dipole_eV": "How far joining raises the film's levels against the substrate's, from where a common vacuum level puts them.", "standard_errors": "Rough allowances for tied endings, a field in a slab, charge in r²SCAN's bands or a semimetal's gap on the k-mesh. They aren't statistical, and leave out the method's own error."}, "search": ["the learned potential PET-MAD, with D3's dispersion, relaxed 32 placings of 2 pairs of endings, and has a work of separation of 2.22 J/m² for this one", "CrN ends, before relaxing and in one cell of its face, in Cr₂N₂, Cr₂N₂ at 2.1 Å", "ScAl₃ ends, before relaxing and in one cell of its face, in Al₂, ScAl at 2.0 Å", "the potential has no spin, and was given Al in place of Cr", "in the search, magnetic CrN kept its bulk's structure throughout"], "other_endings": ["in the same DFT with ScAl₃ ending in ScAl, Al₂ at 2.0 Å, which ranks 0.16 J/m² behind: electron barrier 0.58 eV, hole barrier 1.04 eV, dipole −0.06 eV and work of separation 2.90 J/m², with a bare work function of 3.80 eV for ScAl₃ and Al–N nearest across (its joined cell's furthest atom, of Al, moved 0.20 Å; less sure, for states deep in a bare slab's gap)"], "bonding": "shortest distance across 1.94 Å (Al–N, the film's atom first); contacts within 1.17 times their covalent radii and 0.7 Å of both atoms' shortest: Al–N 11.6 per nm² at 1.94 Å", "magnetism": ["bulk CrN is antiferromagnetic, with 2.8 µB on Cr, which came lowest from 3 collinear starts in VASP's r²SCAN before it was relaxed, by 23 meV for each magnetic atom; longer and non-collinear orders weren't tried, and the real crystal's may differ", "in our DFT code's spheres, which differ from VASP's, its magnetic atoms nearest the interface have 2.4 to 2.5 µB on Cr, against 2.3 µB on Cr at the bare face; inside the slab they have 2.4 µB on Cr", "CrN's cells are counted as magnetic ones, and its slab's moments needn't cancel", "with spins started as in the bulk, the joined cell has 0.0 µB, and its parts 0.0"], "moments_of_the_structures_atoms_bohr_magnetons": [2.42, -0.0, -2.42, 0.0, 2.35, 0.04, -2.35, -0.04, 2.37, -0.0, -2.37, 0.0, 2.36, -0.0, -2.36, 0.0, 2.36, 0.0, -2.36, -0.0, 2.37, 0.0, -2.37, -0.0, 2.37, -0.0, -2.37, -0.0, 2.36, -0.0, -2.36, -0.0, 2.34, -0.01, -2.34, 0.01, 2.33, 0.01, -2.33, 0.01, 2.38, -0.0, -2.47, 0.0, 2.42, -0.0, -2.42, 0.0, 2.35, 0.04, -2.35, -0.04, 2.37, -0.0, -2.37, 0.0, 2.36, -0.0, -2.36, 0.0, 2.36, 0.0, -2.36, -0.0, 2.37, 0.0, -2.37, -0.0, 2.37, -0.0, -2.37, -0.0, 2.36, 0.0, -2.36, 0.0, 2.33, -0.01, -2.34, 0.01, 2.33, -0.01, -2.33, -0.01, 2.47, -0.0, -2.38, 0.0, 0.0, 0.0, -0.0, 0.0, -0.0, 0.0, -0.0, 0.0, -0.01, 0.0, 0.0, -0.0, -0.0, -0.0, 0.0, -0.0, 0.0, -0.0, 0.0, -0.0, 0.01, -0.0, -0.0, 0.0], "structure": {"cell_A": [[0.0, 5.765, 0.0], [-5.971, 0.0, 0.0], [0.0, 0.0, 46.08]], "symbols": "Cr N Cr N Cr N Cr N Cr N Cr N Cr N Cr N Cr N Cr N Cr N Cr N Cr N Cr N Cr N Cr N Cr N Cr N Cr N Cr N Cr N Cr N Cr N Cr N Cr N Cr N Cr N Cr N Cr N Cr N Cr N Cr N Cr N Cr N Cr N Cr N Cr N Cr N Cr N Cr N Cr N Cr N Cr N Cr N Sc Al Al Al Sc Al Al Al Sc Al Al Al Sc Al Al Al Sc Al Al Al Sc Al Al Al", "substrate_atoms": 88, "positions_from_the_learned_potential_A": [[-0.0, 1.84, 6.73], [-1.49, 3.28, 6.73], [-0.0, 4.72, 6.73], [-1.49, 0.4, 6.73], [-1.49, 3.38, 8.8], [-0.0, 4.83, 8.8], [-1.49, 0.5, 8.8], [-0.0, 1.94, 8.8], [-0.0, 4.93, 10.87], [-1.49, 0.61, 10.87], [-0.0, 2.05, 10.87], [-1.49, 3.49, 10.87], [-1.49, 0.71, 12.94], [-0.0, 2.15, 12.94], [-1.49, 3.59, 12.94], [-0.0, 5.03, 12.94], [-0.0, 2.26, 15.02], [-1.49, 3.7, 15.02], [-0.0, 5.14, 15.02], [-1.49, 0.82, 15.02], [-1.49, 3.8, 17.09], [-0.0, 5.24, 17.09], [-1.49, 0.92, 17.09], [-0.0, 2.36, 17.09], [-0.0, 5.35, 19.16], [-1.49, 1.02, 19.16], [-0.0, 2.47, 19.16], [-1.49, 3.91, 19.16], [-1.49, 1.13, 21.23], [-0.0, 2.57, 21.23], [-1.49, 4.01, 21.23], [-0.0, 5.45, 21.23], [-0.0, 2.67, 23.3], [-1.49, 4.12, 23.3], [-0.0, 5.56, 23.3], [-1.49, 1.23, 23.3], [-1.49, 4.22, 25.38], [0.0, 5.66, 25.38], [-1.49, 1.34, 25.38], [-0.0, 2.78, 25.38], [-2.99, -0.0, 27.45], [-1.49, 1.44, 27.45], [-2.99, 2.88, 27.45], [-1.49, 4.32, 27.45], [-2.99, 1.84, 6.73], [-4.48, 3.28, 6.73], [-2.99, 4.72, 6.73], [-4.48, 0.4, 6.73], [-4.48, 3.38, 8.8], [-2.99, 4.83, 8.8], [-4.48, 0.5, 8.8], [-2.99, 1.94, 8.8], [-2.99, 4.93, 10.87], [-4.48, 0.61, 10.87], [-2.99, 2.05, 10.87], [-4.48, 3.49, 10.87], [-4.48, 0.71, 12.94], [-2.99, 2.15, 12.94], [-4.48, 3.59, 12.94], [-2.99, 5.03, 12.94], [-2.99, 2.26, 15.02], [-4.48, 3.7, 15.02], [-2.99, 5.14, 15.02], [-4.48, 0.82, 15.02], [-4.48, 3.8, 17.09], [-2.99, 5.24, 17.09], [-4.48, 0.92, 17.09], [-2.99, 2.36, 17.09], [-2.99, 5.35, 19.16], [-4.48, 1.02, 19.16], [-2.99, 2.47, 19.16], [-4.48, 3.91, 19.16], [-4.48, 1.13, 21.23], [-2.99, 2.57, 21.23], [-4.48, 4.01, 21.23], [-2.99, 5.45, 21.23], [-2.99, 2.67, 23.3], [-4.48, 4.12, 23.3], [-2.99, 5.56, 23.3], [-4.48, 1.23, 23.3], [-4.48, 4.22, 25.38], [-2.99, 5.66, 25.38], [-4.48, 1.34, 25.38], [-2.99, 2.78, 25.38], [0.0, 0.0, 27.45], [-4.48, 1.44, 27.45], [0.0, 2.88, 27.45], [-4.48, 4.32, 27.45], [-2.98, 5.76, 39.34], [-5.96, 5.76, 39.35], [-1.49, 1.43, 37.35], [-1.48, 4.32, 37.35], [-2.98, 5.75, 35.3], [-5.96, 5.75, 35.3], [-1.49, 1.43, 33.3], [-1.49, 4.31, 33.3], [-2.98, 5.75, 31.31], [-5.97, 5.75, 31.27], [-1.49, 1.43, 29.41], [-1.49, 4.31, 29.41], [-5.97, 2.87, 39.34], [-2.98, 2.87, 39.35], [-4.47, 4.32, 37.35], [-4.47, 1.43, 37.35], [-5.96, 2.87, 35.3], [-2.98, 2.87, 35.3], [-4.47, 4.31, 33.3], [-4.47, 1.43, 33.3], [-5.96, 2.87, 31.31], [-2.98, 2.87, 31.27], [-4.48, 4.32, 29.41], [-4.48, 1.43, 29.41]], "relaxed_positions_A": [[0.0, 1.84, 6.73], [-1.49, 3.28, 6.73], [0.0, 4.72, 6.73], [-1.49, 0.4, 6.73], [-1.49, 3.38, 8.8], [0.0, 4.83, 8.8], [-1.49, 0.5, 8.8], [0.0, 1.94, 8.8], [0.0, 4.93, 10.87], [-1.49, 0.61, 10.87], [0.0, 2.05, 10.87], [-1.49, 3.49, 10.87], [-1.49, 0.71, 12.94], [0.0, 2.15, 12.94], [-1.49, 3.59, 12.94], [0.0, 5.03, 12.94], [0.0, 2.26, 15.02], [-1.49, 3.7, 15.02], [0.0, 5.14, 15.02], [-1.49, 0.82, 15.02], [-1.49, 3.8, 17.09], [0.0, 5.24, 17.09], [-1.49, 0.92, 17.09], [0.0, 2.36, 17.09], [0.0, 5.35, 19.16], [-1.49, 1.02, 19.16], [0.0, 2.47, 19.16], [-1.49, 3.91, 19.16], [-1.49, 1.13, 21.23], [0.0, 2.57, 21.23], [-1.49, 4.01, 21.23], [0.0, 5.45, 21.23], [0.0, 2.68, 23.29], [-1.49, 4.11, 23.3], [0.0, 5.56, 23.29], [-1.49, 1.23, 23.3], [-1.5, 4.22, 25.35], [0.0, 5.66, 25.34], [-1.49, 1.33, 25.35], [0.0, 2.77, 25.38], [-2.98, 0.01, 27.42], [-1.49, 1.44, 27.45], [-2.98, 2.89, 27.4], [-1.49, 4.33, 27.45], [-2.99, 1.84, 6.73], [-4.48, 3.28, 6.73], [-2.99, 4.72, 6.73], [-4.48, 0.4, 6.73], [-4.48, 3.38, 8.8], [-2.99, 4.83, 8.8], [-4.48, 0.5, 8.8], [-2.99, 1.94, 8.8], [-2.99, 4.93, 10.87], [-4.48, 0.61, 10.87], [-2.99, 2.05, 10.87], [-4.48, 3.49, 10.87], [-4.48, 0.71, 12.94], [-2.99, 2.15, 12.94], [-4.48, 3.59, 12.94], [-2.99, 5.03, 12.94], [-2.99, 2.26, 15.02], [-4.48, 3.7, 15.02], [-2.99, 5.14, 15.02], [-4.48, 0.82, 15.02], [-4.48, 3.8, 17.09], [-2.99, 5.24, 17.09], [-4.48, 0.92, 17.09], [-2.99, 2.36, 17.09], [-2.99, 5.35, 19.16], [-4.48, 1.02, 19.16], [-2.99, 2.47, 19.16], [-4.48, 3.91, 19.16], [-4.48, 1.13, 21.23], [-2.99, 2.57, 21.23], [-4.48, 4.01, 21.23], [-2.99, 5.45, 21.23], [-2.98, 2.68, 23.29], [-4.48, 4.11, 23.3], [-2.98, 5.56, 23.29], [-4.48, 1.23, 23.3], [-4.47, 4.22, 25.35], [-2.98, 5.65, 25.38], [-4.48, 1.33, 25.35], [-2.98, 2.78, 25.34], [0.0, 0.01, 27.4], [-4.47, 1.44, 27.45], [0.0, 2.89, 27.42], [-4.48, 4.33, 27.45], [-2.99, 5.76, 39.44], [-5.97, 5.76, 39.45], [-1.49, 1.44, 37.45], [-1.49, 4.32, 37.45], [-2.98, 5.76, 35.4], [-5.97, 5.76, 35.41], [-1.49, 1.43, 33.37], [-1.49, 4.31, 33.37], [-2.98, 5.76, 31.35], [-5.97, 5.76, 31.3], [-1.49, 1.43, 29.39], [-1.49, 4.32, 29.39], [-5.97, 2.88, 39.44], [-2.98, 2.88, 39.45], [-4.48, 4.32, 37.45], [-4.47, 1.44, 37.45], [-5.97, 2.87, 35.4], [-2.98, 2.87, 35.41], [-4.47, 4.31, 33.37], [-4.47, 1.43, 33.37], [-5.97, 2.87, 31.36], [-2.98, 2.87, 31.3], [-4.48, 4.32, 29.39], [-4.48, 1.43, 29.39]], "largest_force_eV_per_A": 0.064}, "notes_on_the_results": {"warnings": ["Alone, the slab of CrN has states deep in its gap, as a face that isn't fully reconstructed does. Its bare levels, the dipole and the work may therefore be far from a real surface's, and so may the line-up where the crystals hardly bond.", "The Fermi level has reached r²SCAN's own conduction band, whose carriers hold it back, so the barriers are less sure. The edges are read just behind the relaxed atoms."]}, "run_times": ["structure search with the learned potential PET-MAD and D3 (112 atoms): 97 s on 16 vCPUs (Intel Xeon).", "r²SCAN+rVV10 potentials and edges of a bulk crystal in our DFT code (4 atoms): 5 s on 16 vCPUs (AMD EPYC).", "HSE06 band edges of a bulk crystal in our DFT code (4 atoms): 26 s on 16 vCPUs (Intel Xeon).", "r²SCAN+rVV10 relaxation of a slab in our DFT code, 5 runs (24 to 112 atoms): 42 to 1,397 s each on 16 vCPUs (AMD EPYC, Intel Xeon).", "r²SCAN+rVV10 single point of a slab in our DFT code, 2 runs (112 atoms): 322 to 394 s each on 60 vCPUs (AMD EPYC, Intel Xeon).", "r²SCAN+rVV10 single point of a slab in our DFT code, 3 runs (24 to 88 atoms): 19 to 132 s each on 16 vCPUs (AMD EPYC, Intel Xeon)."]}